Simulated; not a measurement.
{"property": "local vibrational modes of a defect", "host": "zinc-blende GaAs", "formula": "GaAs", "defect": "As on a site of Ga paired with O on a site of As", "symbol": "As_Ga–O_As", "charge": "+1", "space_group_of_the_host": "F-43m", "series": ["Local modes of O on a site of As paired with another defect, in zinc-blende GaAs", "Local modes of As_Ga–O_As in zinc-blende GaAs, by charge", "Local modes of As_Ga–O_As(+1) across hosts"], "method": "Every value is calculated by DFT, and not measured, in the plane-wave PAW program VASP 6.6.1, and is in the meta-GGA r²SCAN unless it's under another method's name. The cell has 64 sites, on the lattice of r²SCAN in our DFT code, with a shifted 2×2×2 k-mesh, a cutoff of 500 eV and the PAW files As_GW, Ga_d_GW and O_GW_new. Its charge has a uniform background, and its forces no correction for that. Each run began with a rough one in PBEsol, from neutral atoms, whose mismatch in charge can set off a BRMIX warning there. The form and spin that it starts from were the lowest at this charge in HSE06, in a search of many sites, shapes and spins in our DFT code, on an earlier build, in which this charge is stable for some Fermi levels. That leaves out states whose carrier spreads into the host's bands. Such a search misses a lower form in about 4% of cases. r²SCAN relaxed that start, and moved the light atom (O#1) by ±0.02 Å along three axes. The other force constants began as the perfect supercell's in r²SCAN, with guessed springs for new bonds. Those that a local mode needs were then calculated, by further moves along it, until at least 95% of it lay along calculated moves. That analysis is by our own code. To compare methods, r²SCAN, the screened hybrid HSE06 and the GGAs PBEsol and RPBE were each set to relax the defect in a cell of 64 sites with one k-point, and to move it there along the highest of those modes, up to three (only the highest of a degenerate set), allowing for a small change in their shape. All keep that one lattice. Each method's own would change its values. There is no dispersion term, spin–orbit coupling, temperature or zero-point expansion of the lattice.", "lab_check": "For modes of heavier atoms, r²SCAN passed a check against 45 measured lines in semiconductors, with none in an oxide. It found no mode for one. Its harmonic values of the rest were 2.0% off on average and 9% at worst, and its changes between defects in one host were 8% off, with the right sign in 269 of the 270 that were over 3%. HSE06 was about 2% off, and PBEsol and RPBE 3 to 4% too low. Over both H and heavier atoms, 45 isotope shifts were 4.6% off. Most of the measured lines were read in abstracts, reviews and tables, and no mode in a gap of the host's bands was among them.", "known_error": "No larger cell was tried in this host. In silicon, a cell of this size with this k-mesh mostly gave wavenumbers up to 3% lower than one of 216 sites, and another structure for H beside Pt or Ag. Harder PAW files at 950 eV changed 115 defects' modes by 0.5% on average and 7% at most. Moving every atom changed three defects' by at most 0.2%. A mode near a band's edge can count as local in one cell and not in another, and one can be missed if it's weakly localised, above all in a gap, or if it lies mostly on a displaced neighbour. Under 1,000 cm⁻¹ HSE06's values, which come from its forces, are now and then rough. ", "definitions": "A local mode here lies outside the perfect crystal's phonon bands (over 1% above their top, or in a gap and 2.5% clear of them), and has at least 30% of its kinetic energy on the light atoms and their neighbours. The defect's other atoms may have modes of their own, which are given apart, and only where they were calculated and lie over 2% above the bands. The point group is that of the atoms within about 3 Å of the defect, to 0.05 Å. Modes that it makes degenerate are given as one, at their mean, since the cell's shape and its k-points can split them, and can lower the point group too. Wavenumbers are harmonic unless they're called anharmonic, and are for each element's commonest isotope. Whether a mode shows in infrared absorption or Raman scattering isn't calculated. A light atom's force constants and own wavenumbers are with every other atom held, along its three principal axes, and aren't lines of a spectrum. Its quartiles are those of the wavenumbers among which its kinetic energy along that axis is shared once all atoms move. Inside the host's bands these are rough, since they rest mostly on the perfect crystal's force constants, and are no sharp lines. A small v is a vacancy.", "structure_in_r²SCAN": {"shape": "One As lies on a 4-fold site of Ga, with 3 As at 2.48 Å and 1 O at 3.11 Å. One O lies 0.74 Å from a 4-fold site of As, with 3 Ga at 2.00 Å. Those two atoms are 3.11 Å apart.", "point_group": "C3v", "atoms_Å": {"O#1": "0.000 0.000 0.000", "Ga#2": "0.916 -0.915 1.521", "Ga#3": "-1.520 -0.916 -0.916", "Ga#4": "0.916 1.521 -0.915", "As#5": "-1.796 1.797 1.796"}, "largest_force_left_eV/Å": 0.006}, "electrons_in_r²SCAN": {"net_spin_μB": 0, "least_gap_within_one_spin_at_the_k_point_eV": 1.06, "energies_of_other_net_spins_above_it_unrelaxed_with_64_sites_and_one_k_point_eV": {"2 μB": 1.56}}, "top_of_the_host's_phonon_bands_in_r²SCAN": "285 cm⁻¹, from the force constants of a perfect cell of 216 sites. Those lack the long-range field of the longest longitudinal optical waves, which may lie higher, or in a gap. Without that field a gap among the optical bands can also close, and a mode in it then isn't listed.", "local_modes": [{"r²SCAN_wavenumber_cm⁻¹": 422, "degeneracy": 2, "split_in_this_cell_into_cm⁻¹": [422, 422], "lies": "48% above the host's phonon bands", "shares_of_its_kinetic_energy": {"O#1": 0.92, "Ga#2": 0.02, "Ga#3": 0.02, "Ga#4": 0.02}, "isotopes_in_r²SCAN": [{"change": "¹⁸O in place of ¹⁶O at O#1", "wavenumber_cm⁻¹": 400, "shift_cm⁻¹": -22.1}], "by_method_with_64_sites_and_one_k_point_cm⁻¹": {"r²SCAN": 424, "HSE06": 423, "PBEsol": 407, "RPBE": 406}, "methods'_range_as_%_of_their_mean": 4.3}], "light_atoms_in_r²SCAN": [{"atom": "O#1", "neighbours_Å": {"Ga#2": 1.997, "Ga#3": 1.997, "Ga#4": 1.997}, "principal_axes": [{"axis": "0.77 0.15 0.62", "force_constant_eV/Å²": 9.74, "own_wavenumber_cm⁻¹": 407, "quartiles_cm⁻¹": [420, 420, 420]}, {"axis": "-0.27 -0.80 0.53", "force_constant_eV/Å²": 9.72, "own_wavenumber_cm⁻¹": 406, "quartiles_cm⁻¹": [420, 420, 420]}, {"axis": "-0.58 0.58 0.58", "force_constant_eV/Å²": 3.99, "own_wavenumber_cm⁻¹": 260, "quartiles_cm⁻¹": [250, 270, 290]}]}], "bonds_by_method_with_64_sites_and_one_k_point_Å": {"mean from O#1 to Ga#2, Ga#3 and Ga#4": {"r²SCAN": 1.999, "HSE06": 1.993, "PBEsol": 1.997, "RPBE": 2.013}}, "host_crystal": {"primitive_cell_Å": ["2.8340 -2.8341 0.0000", "-2.8340 0.0000 -2.8340", "2.8340 2.8341 0.0000"], "supercell_matrices": {"64 sites": [[2, 4, 2], [2, 0, 2], [2, 0, -2]]}}, "run_times": ["r²SCAN relaxation, force constants and local modes, in VASP, in the small cell, on a 2×2×2 k-mesh (64 atoms): 5,898 s on 32 vCPUs (AMD EPYC).", "r²SCAN relaxation and displacements, in VASP, in the small cell (64 atoms): 1,082 s on 16 vCPUs (AMD EPYC).", "HSE06 relaxation and displacements, in VASP, in the small cell (64 atoms): 1,675 s on 32 vCPUs (AMD EPYC).", "PBEsol relaxation and displacements, in VASP, in the small cell (64 atoms): 288 s on 16 vCPUs (Intel Xeon).", "RPBE relaxation and displacements, in VASP, in the small cell (64 atoms): 456 s on 16 vCPUs (AMD EPYC).", "r²SCAN single point at another spin, in VASP, in the small cell (64 atoms): 119 s on 32 vCPUs (AMD EPYC)."]}